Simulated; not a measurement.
{"material": "Fm-3m TiN(100) on Fm-3m K₂PdCl₆(100)", "family": "metals on semiconductors and insulators", "design": {"substrate": "K2PdCl6", "film": "TiN", "fit": 1}, "method": "One abrupt interface between two stoichiometric slabs in vacuum, at 0 K, with the film strained to the substrate. Indices are on the axes of each space group's standard setting. Each crystal was relaxed beforehand in r²SCAN+rVV10 in VASP. The learned potential PET-MAD ranked its faces and endings, and with D3 chose the arrangement, and but for magnetic metals and some other magnets set the film's thinning and inner displacements and each slab's far face, which DFT holds as they are. r²SCAN+rVV10 in our DFT code (PAW, 480 eV, dipole correction) relaxed up to 6 Å on each side of the interface, and the same atoms of each slab alone, for up to three pairs of endings. The values are those of the pair with the highest work of separation less the cost of its two cuts, which is the potential's less what the bare slabs gain in DFT. Band edges are those of the unstrained bulk crystals in HSE06, plus any spin–orbit shift from r²SCAN in VASP, lined up by the atoms' potentials in each slab's middle, and followed to the interface along any field there.", "check_against_measurements": {"summary": "The barriers were compared with published measurements on 249 pairs, whatever face was measured and with a pair's two barriers related by its measured gap, and were 0.45 eV off for electrons and 0.53 for holes (root mean square), with the largest misses on wide gaps. Their differences between two substrates under one metal beat predicting none, though for electrons only narrowly without the gaps of over 5 eV, but those between two metals on one substrate didn't: they were 0.44 eV off against 0.38, though 70% of those measured at 0.2 eV or more had the right sign. The works were compared with those of 62 pairs, mostly from liquid drops on ceramics or glass and then raised by 28% (the median by which the solid metals' calculated surface energies exceed their liquids' measured surface tensions), and were 0.76 J/m² too high on average, most of all on nitrides, SiC and diamond, and their differences were worse than predicting none (1.04 against 0.54 J/m²). The dipole is unchecked. Where two metals' barriers were calculated to differ by 0.65 eV or more, the measured difference was typically a third of that, so a ranking of metals is the calculation's, and may not hold in real contacts. The 25 electron barriers that were calculated at 0.6 eV or less, with 1.5 eV or more for holes, were 0.5 eV too low on average. About a fifth of the library was added after this comparison: most of its magnets, ordered alloys and semimetals, every crystal of over 24 atoms, and those with Pr, Nd or a noble gas. Eleven electron barriers with those metals, seven of them Cr's, were then 0.77 eV off, or 0.43 without Cr on BN, which was 2.2 eV too low. Three more were stopped unfinished.", "properties": {"electron barrier": {"bar": "missed, with an error in a change of substrate of 0.63 eV, against a bar of 0.40 and 1.31 for predicting no change", "least_change_taken_as_resolved": "0.65 eV"}, "hole barrier": {"bar": "missed, with an error in a change of substrate of 0.80 eV, against a bar of 0.40 and 1.71 for predicting no change", "least_change_taken_as_resolved": "0.8 eV"}}, "failed": {"a barrier's change between two metals on one substrate": "an error of 0.44 eV, against a bar of 0.40 and 0.38 for predicting no change", "work of separation": "an error in a change of 1.04 J/m², against a bar of 0.45 and 0.54 for predicting no change"}}, "known_limit": "Against measurements of liquid metals on crystals with a gap, this method's works of separation did worse than predicting no change. They are those of ideal, clean faces, and can be many times the measured ones, above all on diamond, SiC and nitrides. Our DFT code often warns that a k-mesh, which is shifted off Γ, lacks the crystal's symmetry. For 107 bulk crystals with that warning, the HSE06 gaps were within 0.1 eV of VASP's. Its effect on the slabs is untested.", "warnings": ["Nothing tests how far the two crystals would react in time, or whether this interface could be grown. Other faces, endings or oxygen contents can give very different values."], "caution": "Some of these results are doubtful; see the notes after them.", "substrate": {"formula": "K2PdCl6", "space_group": "Fm-3m", "lattice_lengths_A": [9.62, 9.62, 9.62], "face": "(100)", "cells_in_the_ending": 1, "outer_planes_before_relaxing": "KCl, PdCl₄ at 2.4 Å (the cut goes through a plane of K₂Cl₂, and leaves it partly filled, with KCl)", "on_the_relaxed_bare_face": "each element's outermost atom lies at a depth of 0.0 Å for Cl, 0.4 Å for K and 2.3 Å for Pd", "hse06_gap_eV": 2.14, "r2scan_rvv10_gap_without_spin_orbit_coupling_eV": 1.23, "spin_orbit_coupling_included": true, "bare_ionisation_energy_eV": 6.73, "bare_electron_affinity_eV": 4.59}, "film": {"formula": "TiN", "space_group": "Fm-3m", "lattice_lengths_A": [4.233, 4.233, 4.233], "face": "(100)", "cells_in_the_ending": 1, "outer_planes_before_relaxing": "TiN, TiN at 2.1 Å", "on_the_relaxed_bare_face": "each element's outermost atom lies at a depth of 0.0 Å for N and 0.2 Å for Ti", "note": "The lattice lengths are the unstrained crystal's, and the bare levels the strained film's.", "bare_work_function_eV": 2.9}, "fit": "5 cells of TiN(100) on 1 of K₂PdCl₆(100), with [031] along [011], in 46.3 Å² and 105 atoms; the film is strained by +1.7% and +1.7% in the plane and −0.4% along its normal", "values": {"electron_barrier_eV": 0.43, "hole_barrier_eV": 1.71, "work_of_separation_J_per_m2": 0.54, "shortest_distance_across_A": 2.4, "interface_dipole_eV": -2.12}, "standard_errors": {}, "definitions": {"electron_barrier_eV": "The substrate's conduction edge less the Fermi level.", "hole_barrier_eV": "The Fermi level less the substrate's valence edge.", "work_of_separation_J_per_m2": "The energy to part the interface into two relaxed slabs, with the film still strained.", "shortest_distance_across_A": "The shortest distance between an atom of the substrate and one of the film.", "interface_dipole_eV": "How far joining raises the film's levels against the substrate's, from where a common vacuum level puts them."}, "search": ["the learned potential PET-MAD, with D3's dispersion, relaxed 32 placings, and has a work of separation of 0.54 J/m² for this one", "K₂PdCl₆ ends, before relaxing and in one cell of its face, in KCl, PdCl₄ at 2.4 Å (the cut goes through a plane of K₂Cl₂, and leaves it partly filled, with KCl)", "TiN ends, before relaxing and in one cell of its face, in TiN, TiN at 2.1 Å"], "other_endings": [], "bonding": "shortest distance across 2.40 Å (Ti–Cl, the film's atom first); contacts within 1.17 times their covalent radii and 0.7 Å of both atoms' shortest: Ti–Cl 2.2 per nm² at 2.40 Å, Ti–K 4.3 per nm² at 3.74–3.82 Å", "structure": {"cell_A": [[6.802, 0.0, 0.0], [0.0, 6.802, 0.0], [0.0, 0.0, 50.4]], "symbols": "K Cl Pd Cl Cl Cl Cl Cl K K Cl Pd Cl Cl Cl Cl Cl K K Cl Pd Cl Cl Cl Cl Cl K K Cl Pd Cl Cl Cl Cl Cl K K Cl Pd Cl Cl Cl Cl Cl K Ti N Ti N Ti N Ti N Ti N Ti N Ti N Ti N Ti N Ti N Ti N Ti N Ti N Ti N Ti N Ti N Ti N Ti N Ti N Ti N Ti N Ti N Ti N Ti N Ti N Ti N Ti N Ti N Ti N Ti N", "substrate_atoms": 45, "positions_from_the_learned_potential_A": [[6.74, 3.4, 6.99], [6.78, 6.8, 6.55], [0.0, 6.8, 8.89], [5.15, 1.62, 8.93], [1.65, 5.16, 8.9], [5.16, 5.16, 8.95], [1.64, 1.64, 8.9], [0.02, 6.8, 11.21], [3.41, 6.8, 11.33], [0.0, 3.4, 11.4], [3.39, 3.4, 11.45], [3.4, 3.4, 13.78], [1.76, 5.04, 13.78], [5.04, 1.76, 13.78], [1.76, 1.76, 13.78], [5.04, 5.04, 13.78], [3.4, 3.4, 16.1], [-0.0, 3.4, 16.19], [3.4, -0.0, 16.19], [0.0, 0.0, 16.27], [0.0, 0.0, 18.59], [5.16, 1.64, 18.59], [1.64, 5.16, 18.59], [5.16, 5.16, 18.59], [1.64, 1.64, 18.59], [0.0, 0.0, 20.91], [3.4, -0.0, 21.0], [-0.0, 3.4, 21.0], [3.4, 3.4, 21.08], [3.4, 3.4, 23.4], [1.76, 5.04, 23.4], [5.04, 1.76, 23.4], [1.76, 1.76, 23.4], [5.04, 5.04, 23.4], [3.36, 3.41, 25.73], [0.04, 3.38, 25.7], [3.47, 6.78, 25.78], [0.23, 6.73, 25.95], [0.0, 6.8, 28.26], [5.16, 1.62, 28.02], [1.66, 5.19, 28.54], [5.15, 5.17, 28.11], [1.65, 1.63, 28.4], [6.38, 0.1, 30.88], [6.58, 3.36, 29.96], [0.37, 2.09, 43.69], [1.06, 4.13, 43.85], [1.05, 4.13, 41.7], [0.37, 2.09, 41.72], [0.37, 2.09, 39.63], [1.05, 4.13, 39.61], [1.05, 4.14, 37.5], [0.37, 2.09, 37.54], [0.36, 2.06, 35.43], [1.05, 4.13, 35.42], [1.06, 4.13, 33.47], [0.38, 2.12, 33.3], [1.73, 6.17, 43.69], [2.42, 1.41, 43.85], [2.41, 1.41, 41.7], [1.73, 6.17, 41.72], [1.73, 6.18, 39.63], [2.41, 1.41, 39.61], [2.4, 1.41, 37.5], [1.73, 6.17, 37.53], [1.7, 6.19, 35.43], [2.42, 1.41, 35.41], [2.42, 1.41, 33.44], [1.75, 6.16, 33.3], [4.46, 0.73, 43.69], [5.14, 2.77, 43.85], [5.13, 2.77, 41.7], [4.46, 0.73, 41.72], [4.45, 0.73, 39.63], [5.14, 2.77, 39.61], [5.13, 2.77, 37.5], [4.45, 0.73, 37.54], [4.48, 0.71, 35.43], [5.13, 2.78, 35.42], [5.13, 2.77, 33.47], [4.43, 0.74, 33.32], [5.82, 4.81, 43.69], [6.5, 0.05, 43.85], [6.49, 0.05, 41.7], [5.82, 4.81, 41.72], [5.81, 4.81, 39.63], [6.5, 0.05, 39.61], [6.49, 0.05, 37.5], [5.81, 4.81, 37.53], [5.82, 4.84, 35.43], [6.49, 0.05, 35.38], [6.5, 0.04, 33.28], [5.82, 4.79, 33.3], [3.1, 3.45, 43.69], [3.78, 5.5, 43.85], [3.77, 5.49, 41.7], [3.09, 3.45, 41.72], [3.09, 3.45, 39.63], [3.78, 5.5, 39.61], [3.77, 5.49, 37.5], [3.09, 3.45, 37.54], [3.09, 3.45, 35.44], [3.77, 5.49, 35.41], [3.76, 5.49, 33.44], [3.09, 3.45, 33.29]], "relaxed_positions_A": [[6.74, 3.4, 6.99], [6.78, 6.8, 6.55], [0.0, 6.8, 8.89], [5.15, 1.62, 8.93], [1.65, 5.16, 8.9], [5.16, 5.16, 8.95], [1.64, 1.64, 8.9], [0.02, 6.8, 11.21], [3.41, 6.8, 11.33], [0.0, 3.4, 11.4], [3.39, 3.4, 11.45], [3.4, 3.4, 13.78], [1.76, 5.04, 13.78], [5.04, 1.76, 13.78], [1.76, 1.76, 13.78], [5.04, 5.04, 13.78], [3.4, 3.4, 16.1], [0.0, 3.4, 16.19], [3.4, 0.0, 16.19], [0.0, 0.0, 16.27], [0.0, 0.0, 18.59], [5.16, 1.64, 18.59], [1.64, 5.16, 18.59], [5.16, 5.16, 18.59], [1.64, 1.64, 18.59], [0.0, 0.0, 20.91], [3.4, 0.0, 21.0], [0.0, 3.4, 21.0], [3.4, 3.4, 21.08], [3.4, 3.4, 23.4], [1.76, 5.04, 23.4], [5.04, 1.76, 23.4], [1.76, 1.76, 23.4], [5.04, 5.04, 23.4], [3.36, 3.4, 25.74], [0.06, 3.38, 25.7], [3.58, 6.78, 25.74], [0.49, 6.7, 25.99], [0.09, 6.77, 28.35], [5.27, 1.59, 27.91], [1.69, 5.14, 28.85], [5.22, 5.16, 28.02], [1.73, 1.58, 28.74], [6.12, 0.08, 30.88], [6.42, 3.31, 29.97], [0.35, 2.1, 43.65], [1.03, 4.15, 43.82], [1.03, 4.15, 41.67], [0.35, 2.11, 41.69], [0.35, 2.11, 39.6], [1.03, 4.15, 39.57], [1.03, 4.15, 37.47], [0.35, 2.11, 37.51], [0.33, 2.08, 35.41], [1.03, 4.14, 35.38], [1.04, 4.15, 33.42], [0.35, 2.13, 33.28], [1.71, 6.19, 43.65], [2.39, 1.43, 43.82], [2.39, 1.42, 41.67], [1.71, 6.19, 41.69], [1.71, 6.19, 39.6], [2.39, 1.43, 39.57], [2.38, 1.43, 37.47], [1.71, 6.19, 37.51], [1.69, 6.21, 35.41], [2.39, 1.43, 35.37], [2.39, 1.43, 33.4], [1.72, 6.19, 33.29], [4.43, 0.74, 43.65], [5.11, 2.79, 43.82], [5.11, 2.79, 41.67], [4.43, 0.75, 41.69], [4.43, 0.75, 39.6], [5.11, 2.79, 39.57], [5.11, 2.78, 37.47], [4.43, 0.75, 37.51], [4.45, 0.72, 35.41], [5.11, 2.79, 35.38], [5.09, 2.78, 33.43], [4.39, 0.76, 33.33], [5.79, 4.83, 43.65], [6.47, 0.07, 43.82], [6.47, 0.06, 41.67], [5.79, 4.83, 41.69], [5.79, 4.83, 39.6], [6.47, 0.07, 39.57], [6.48, 0.07, 37.48], [5.79, 4.83, 37.51], [5.81, 4.86, 35.41], [6.47, 0.07, 35.35], [6.49, 0.06, 33.25], [5.79, 4.8, 33.3], [3.07, 3.47, 43.65], [3.75, 5.51, 43.82], [3.75, 5.51, 41.67], [3.07, 3.47, 41.69], [3.07, 3.47, 39.6], [3.75, 5.51, 39.57], [3.75, 5.51, 37.47], [3.07, 3.47, 37.51], [3.07, 3.47, 35.42], [3.75, 5.51, 35.37], [3.75, 5.52, 33.4], [3.07, 3.47, 33.28]], "largest_force_eV_per_A": 0.027}, "notes_on_the_results": {"warnings": ["K₂PdCl₆'s bare levels, and so the dipole, are those of its partly filled plane, and may be far from a real surface's. So may the line-up, where the crystals hardly bond."]}, "run_times": ["structure search with the learned potential PET-MAD and D3 (105 atoms): 252 s on 16 vCPUs (AMD EPYC).", "r²SCAN+rVV10 potentials and edges of a bulk crystal in our DFT code (9 atoms): 6 s on 16 vCPUs (AMD EPYC).", "HSE06 band edges of a bulk crystal in our DFT code (9 atoms): 10 s on 16 vCPUs (AMD EPYC).", "r²SCAN+rVV10 relaxation of a slab in our DFT code, 3 runs (45 to 105 atoms): 57 to 719 s each on 16 vCPUs (AMD EPYC).", "r²SCAN+rVV10 single point of a slab in our DFT code, 3 runs (45 to 105 atoms): 50 to 511 s each on 16 vCPUs (AMD EPYC, Intel Xeon)."]}